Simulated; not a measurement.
{"material": "Fm-3m CsH(110) on R-3m Cs₂O(0001)", "family": "junctions of semiconductors and insulators", "design": {"substrate": "Cs2O", "film": "CsH", "fit": 1}, "method": "One abrupt interface between two stoichiometric slabs in vacuum, at 0 K, with the film strained to the substrate. Indices are on the axes of each space group's standard setting. Each crystal was relaxed beforehand in r²SCAN+rVV10 in VASP. The learned potential PET-MAD ranked its faces and endings, and with D3 chose the arrangement, and but for magnetic metals and some other magnets set the film's thinning and inner displacements and each slab's far face, which DFT holds as they are. r²SCAN+rVV10 in our DFT code (PAW, 480 eV, dipole correction) relaxed up to 6 Å on each side of the interface, and the same atoms of each slab alone, for up to three pairs of endings. The values are those of the pair with the highest work of separation less the cost of its two cuts, which is the potential's less what the bare slabs gain in DFT. Band edges are those of the unstrained bulk crystals in HSE06, plus any spin–orbit shift from r²SCAN in VASP, lined up by the atoms' potentials in each slab's middle, and followed to the interface along any field there.", "check_against_measurements": {"summary": "The valence offsets were compared with published measurements on 103 pairs, whatever face was measured, and the conduction offsets on 40, many of them derived from measured gaps. They were 0.91 and 0.93 eV off (root mean square). Half of the valence offsets were within 0.38 eV, but 19 missed by over 1 eV, and the worst by 3.9 eV. Sorted afterwards, those with a face that is said to be made neutral by a partly filled plane, or with a warning of a field, did no better than predicting no change, and those with a gap of over 6 eV were about 1.2 eV off. The work and the dipole are unchecked. About a fifth of the library was added after this comparison: most of its magnets, ordered alloys and semimetals, every crystal of over 24 atoms, and those with Pr, Nd or a noble gas.", "properties": {"valence offset": {"bar": "missed, with a mean error in a change of 0.92 eV, against a bar of 0.35 and 1.76 for predicting no change", "least_change_taken_as_resolved": "0.95 eV"}, "conduction offset": {"bar": "missed, with a mean error in a change of 0.70 eV, against a bar of 0.35 and 1.42 for predicting no change", "least_change_taken_as_resolved": "0.95 eV"}}}, "known_limit": "Our DFT code often warns that a k-mesh, which is shifted off Γ, lacks the crystal's symmetry. For 107 bulk crystals with that warning, the HSE06 gaps were within 0.1 eV of VASP's. Its effect on the slabs is untested.", "warnings": ["Nothing tests how far the two crystals would react in time, or whether this interface could be grown. Other faces, endings or oxygen contents can give very different values."], "caution": "Some of these results are doubtful; see the notes after them.", "substrate": {"formula": "Cs2O", "space_group": "R-3m", "lattice_lengths_A": [4.155, 4.155, 19.272], "face": "(0001)", "cells_in_the_ending": 1, "outer_planes_before_relaxing": "Cs, O at 1.5 Å", "on_the_relaxed_bare_face": "each element's outermost atom lies at a depth of 0.0 Å for Cs and 1.5 Å for O", "hse06_gap_eV": 2.27, "r2scan_rvv10_gap_without_spin_orbit_coupling_eV": 1.58, "spin_orbit_coupling_included": true, "bare_ionisation_energy_eV": 2.24, "bare_electron_affinity_eV": -0.03}, "film": {"formula": "CsH", "space_group": "Fm-3m", "lattice_lengths_A": [6.315, 6.315, 6.315], "face": "(110)", "cells_in_the_ending": 1, "outer_planes_before_relaxing": "CsH, CsH at 2.2 Å", "on_the_relaxed_bare_face": "each element's outermost atom lies at a depth of 0.0 Å for Cs and 0.1 Å for H", "note": "The lattice lengths are the unstrained crystal's, and the bare levels the strained film's.", "hse06_gap_eV": 3.22, "r2scan_rvv10_gap_without_spin_orbit_coupling_eV": 2.56, "spin_orbit_coupling_included": true, "bare_ionisation_energy_eV": 3.79, "bare_electron_affinity_eV": 0.57}, "fit": "6 cells of CsH(110) on 11 of Cs₂O(0001), with [1-1-1] along [41-50], in 164.4 Å² and 207 atoms; the film is strained by +1.8% and −4.5% in the plane and +1.8% along its normal", "values": {"valence_offset_eV": -1.28, "conduction_offset_eV": -0.33, "work_of_separation_J_per_m2": 0.18, "shortest_distance_across_A": 2.88, "interface_dipole_eV": 0.27, "alignment": "staggered (type II), with the lower conduction edge in CsH and the higher valence edge in Cs₂O"}, "standard_errors": {}, "definitions": {"valence_offset_eV": "The film's valence edge less the substrate's.", "conduction_offset_eV": "The film's conduction edge less the substrate's.", "work_of_separation_J_per_m2": "The energy to part the interface into two relaxed slabs, with the film still strained.", "shortest_distance_across_A": "The shortest distance between an atom of the substrate and one of the film.", "interface_dipole_eV": "How far joining raises the film's levels against the substrate's, from where a common vacuum level puts them."}, "search": ["the learned potential PET-MAD, with D3's dispersion, relaxed 32 placings, and has a work of separation of 0.15 J/m² for this one", "Cs₂O ends, before relaxing and in one cell of its face, in Cs, O at 1.5 Å", "CsH ends, before relaxing and in one cell of its face, in CsH, CsH at 2.2 Å"], "other_endings": [], "bonding": "shortest distance across 2.88 Å (Cs–O, the film's atom first); contacts within 1.17 times their covalent radii and 0.7 Å of both atoms' shortest: Cs–O 0.6 per nm² at 2.88 Å, Cs–Cs 5.5 per nm² at 3.73–4.21 Å", "structure": {"cell_A": [[-2.077, 10.794, 0.0], [-14.541, -3.598, 0.0], [0.0, 0.0, 50.4]], "symbols": "Cs O Cs Cs O Cs Cs O Cs Cs O Cs Cs O Cs Cs O Cs Cs O Cs Cs O Cs Cs O Cs Cs O Cs Cs O Cs Cs O Cs Cs O Cs Cs O Cs Cs O Cs Cs O Cs Cs O Cs Cs O Cs Cs O Cs Cs O Cs Cs O Cs Cs O Cs Cs O Cs Cs O Cs Cs O Cs Cs O Cs Cs O Cs Cs O Cs Cs O Cs Cs O Cs Cs O Cs Cs O Cs Cs O Cs Cs H Cs H Cs H Cs H Cs H Cs H Cs H Cs H Cs H Cs H Cs H Cs H Cs H Cs H Cs H Cs H Cs H Cs H Cs H Cs H Cs H Cs H Cs H Cs H Cs H Cs H Cs H Cs H Cs H Cs H Cs H Cs H Cs H Cs H Cs H Cs H Cs H Cs H Cs H Cs H Cs H Cs H Cs H Cs H Cs H Cs H Cs H Cs H Cs H Cs H Cs H Cs H Cs H Cs H", "substrate_atoms": 99, "positions_from_the_learned_potential_A": [[-10.38, 3.6, 6.7], [-12.47, 2.41, 8.26], [-10.38, 1.2, 9.72], [-12.46, 2.4, 13.04], [-10.39, 1.2, 14.55], [-12.46, 0.0, 16.07], [-10.26, 1.14, 19.41], [-12.48, 0.01, 20.63], [-12.36, 2.32, 22.28], [-12.46, 7.2, 6.7], [-14.54, 6.01, 8.26], [-12.46, 4.8, 9.72], [-14.54, 6.0, 13.04], [-12.46, 4.8, 14.55], [-14.54, 3.6, 16.07], [-12.5, 4.74, 19.29], [-14.48, 3.58, 20.99], [-14.24, 5.99, 22.47], [-6.23, 3.6, 6.7], [-8.31, 2.41, 8.26], [-6.22, 1.2, 9.72], [-8.31, 2.4, 13.04], [-6.23, 1.2, 14.55], [-8.31, 0.0, 16.07], [-6.37, 1.2, 19.29], [-8.35, 0.02, 21.23], [-8.25, 2.58, 22.38], [-8.3, 7.2, 6.7], [-10.39, 6.01, 8.26], [-8.3, 4.8, 9.72], [-10.39, 6.0, 13.04], [-8.31, 4.8, 14.55], [-10.39, 3.6, 16.07], [-8.37, 4.83, 19.21], [-10.42, 3.61, 20.7], [-10.31, 6.0, 22.28], [-8.3, 0.0, 6.7], [-10.39, -1.18, 8.26], [-10.38, 8.4, 9.72], [-10.39, -1.2, 13.04], [-10.39, 8.4, 14.55], [-12.46, 7.2, 16.07], [-10.37, 8.52, 19.39], [-12.46, 7.21, 20.6], [-10.5, -1.34, 22.39], [-2.07, 3.6, 6.7], [-4.16, 2.41, 8.26], [-2.07, 1.2, 9.72], [-4.15, 2.4, 13.04], [-2.08, 1.2, 14.55], [-4.15, 0.0, 16.07], [-1.85, 1.26, 19.65], [-4.17, 0.1, 20.48], [-4.34, 2.3, 22.26], [-4.15, 7.2, 6.7], [-6.23, 6.01, 8.26], [-4.15, 4.8, 9.72], [-6.23, 6.0, 13.04], [-4.15, 4.8, 14.55], [-6.23, 3.6, 16.07], [-3.99, 4.74, 19.35], [-6.25, 3.64, 20.54], [-6.18, 6.02, 22.1], [-4.15, 0.0, 6.7], [-6.23, -1.18, 8.26], [-6.22, 8.4, 9.72], [-6.23, -1.2, 13.04], [-6.23, 8.4, 14.55], [-8.31, 7.2, 16.07], [-6.2, 8.43, 19.17], [-8.28, 7.23, 20.67], [-6.06, -1.15, 22.25], [-12.46, 0.0, 6.7], [-14.54, -1.18, 8.26], [-12.46, -2.4, 9.72], [-14.54, -1.2, 13.04], [-12.46, -2.4, 14.55], [-14.54, -3.6, 16.07], [-12.6, -2.44, 19.47], [-16.56, 7.17, 21.6], [-14.4, -0.97, 22.65], [-14.54, 3.6, 6.7], [-2.08, 6.01, 8.26], [-14.53, 1.2, 9.72], [-2.08, 6.0, 13.04], [-14.54, 1.2, 14.55], [-2.08, 3.6, 16.07], [-14.68, 1.25, 19.48], [-2.13, 3.61, 21.18], [-2.1, 6.11, 22.6], [-14.54, -3.6, 6.7], [-4.16, 9.61, 8.26], [-2.07, 8.4, 9.72], [-4.15, 9.59, 13.04], [-2.08, 8.4, 14.55], [-4.15, 7.2, 16.07], [-1.98, 8.54, 19.61], [-4.15, 7.24, 20.61], [-4.33, 9.5, 22.45], [-2.88, 2.77, 43.7], [-15.35, 1.57, 43.53], [-2.35, 6.68, 41.42], [-4.44, 4.27, 41.54], [-2.88, 2.77, 39.15], [-15.34, 1.57, 39.15], [-2.36, 6.67, 36.87], [-4.44, 4.27, 36.87], [-2.88, 2.77, 34.6], [-15.34, 1.57, 34.6], [-2.36, 6.67, 32.33], [-4.44, 4.27, 32.33], [-2.88, 2.75, 30.12], [-15.34, 1.54, 30.0], [-2.3, 6.66, 27.74], [-4.41, 4.25, 27.77], [-2.76, 2.96, 25.7], [-15.16, 1.58, 25.49], [-10.15, 0.98, 43.7], [-8.08, 3.37, 43.53], [-9.62, 4.88, 41.42], [-11.72, 2.48, 41.54], [-10.15, 0.97, 39.15], [-8.07, 3.37, 39.15], [-9.63, 4.87, 36.87], [-11.71, 2.47, 36.87], [-10.15, 0.97, 34.6], [-8.07, 3.37, 34.6], [-9.63, 4.87, 32.33], [-11.71, 2.47, 32.33], [-10.14, 0.98, 30.13], [-8.04, 3.36, 29.99], [-9.69, 4.87, 27.83], [-11.72, 2.47, 27.72], [-10.17, 0.98, 25.69], [-8.17, 3.34, 25.65], [-6.0, 5.77, 43.7], [-3.92, 8.16, 43.53], [-5.47, 9.68, 41.42], [-7.56, 7.27, 41.54], [-6.0, 5.77, 39.15], [-3.92, 8.17, 39.15], [-5.48, 9.67, 36.87], [-7.55, 7.27, 36.87], [-6.0, 5.77, 34.6], [-3.92, 8.17, 34.6], [-5.48, 9.67, 32.33], [-7.55, 7.27, 32.33], [-5.99, 5.78, 30.17], [-3.9, 8.15, 29.98], [-5.41, 9.65, 27.71], [-7.64, 7.32, 27.8], [-6.14, 5.73, 25.95], [-3.97, 7.91, 25.43], [-13.27, 3.97, 43.7], [-11.19, 6.37, 43.53], [-12.74, 7.88, 41.42], [-14.83, 5.47, 41.54], [-13.27, 3.97, 39.15], [-11.19, 6.37, 39.15], [-12.75, 7.87, 36.87], [-14.83, 5.47, 36.87], [-13.27, 3.97, 34.6], [-11.19, 6.37, 34.6], [-12.75, 7.87, 32.33], [-14.83, 5.47, 32.33], [-13.3, 3.96, 30.13], [-11.25, 6.35, 30.04], [-12.82, 7.86, 27.76], [-14.92, 5.51, 27.64], [-13.25, 4.01, 25.76], [-11.2, 6.41, 25.53], [-9.11, 8.77, 43.7], [-4.96, 0.37, 43.53], [-6.51, 1.88, 41.42], [-8.6, -0.52, 41.54], [-9.11, 8.77, 39.15], [-4.96, 0.37, 39.15], [-6.52, 1.87, 36.87], [-8.59, -0.52, 36.87], [-9.11, 8.77, 34.6], [-4.96, 0.37, 34.6], [-6.52, 1.87, 32.33], [-8.59, -0.52, 32.33], [-9.14, 8.77, 30.15], [-4.94, 0.33, 29.99], [-6.44, 1.82, 27.72], [-8.66, -0.51, 27.72], [-9.2, 8.76, 25.78], [-4.8, 0.37, 25.38], [-16.39, 6.97, 43.7], [-12.23, -1.43, 43.53], [-13.78, 0.08, 41.42], [-1.33, 1.28, 41.54], [-16.38, 6.97, 39.15], [-12.23, -1.42, 39.15], [-13.79, 0.08, 36.87], [-1.32, 1.27, 36.87], [-16.38, 6.97, 34.6], [-12.23, -1.42, 34.6], [-13.79, 0.08, 32.33], [-1.32, 1.27, 32.33], [-16.39, 6.98, 30.1], [-12.22, -1.43, 30.04], [-13.72, 0.02, 27.77], [-1.32, 1.27, 27.62], [-16.51, 6.94, 25.44], [-12.24, -1.49, 25.45]], "relaxed_positions_A": [[-10.38, 3.6, 6.7], [-12.47, 2.41, 8.26], [-10.38, 1.2, 9.72], [-12.46, 2.4, 13.04], [-10.39, 1.2, 14.55], [-12.46, 0.0, 16.07], [-10.33, 1.18, 19.38], [-12.44, -0.01, 20.81], [-12.35, 2.36, 22.35], [-12.46, 7.2, 6.7], [-14.54, 6.01, 8.26], [-12.46, 4.8, 9.72], [-14.54, 6.0, 13.04], [-12.46, 4.8, 14.55], [-14.54, 3.6, 16.07], [-12.46, 4.76, 19.33], [-14.47, 3.55, 20.99], [-14.11, 5.92, 22.54], [-6.23, 3.6, 6.7], [-8.31, 2.41, 8.26], [-6.22, 1.2, 9.72], [-8.31, 2.4, 13.04], [-6.23, 1.2, 14.55], [-8.31, 0.0, 16.07], [-6.33, 1.23, 19.26], [-8.33, 0.03, 20.96], [-8.29, 2.52, 22.35], [-8.3, 7.2, 6.7], [-10.39, 6.01, 8.26], [-8.3, 4.8, 9.72], [-10.39, 6.0, 13.04], [-8.31, 4.8, 14.55], [-10.39, 3.6, 16.07], [-8.37, 4.84, 19.26], [-10.42, 3.63, 20.82], [-10.28, 6.01, 22.35], [-8.3, 0.0, 6.7], [-10.39, -1.18, 8.26], [-10.38, 8.4, 9.72], [-10.39, -1.2, 13.04], [-10.39, 8.4, 14.55], [-12.46, 7.2, 16.07], [-10.37, 8.45, 19.36], [-12.47, 7.23, 20.73], [-10.4, -1.28, 22.41], [-2.07, 3.6, 6.7], [-4.16, 2.41, 8.26], [-2.07, 1.2, 9.72], [-4.15, 2.4, 13.04], [-2.08, 1.2, 14.55], [-4.15, 0.0, 16.07], [-1.86, 1.23, 19.9], [-4.21, 0.1, 20.67], [-4.44, 2.32, 22.35], [-4.15, 7.2, 6.7], [-6.23, 6.01, 8.26], [-4.15, 4.8, 9.72], [-6.23, 6.0, 13.04], [-4.15, 4.8, 14.55], [-6.23, 3.6, 16.07], [-4.01, 4.75, 19.43], [-6.29, 3.66, 20.65], [-6.22, 5.99, 22.17], [-4.15, 0.0, 6.7], [-6.23, -1.18, 8.26], [-6.22, 8.4, 9.72], [-6.23, -1.2, 13.04], [-6.23, 8.4, 14.55], [-8.31, 7.2, 16.07], [-6.2, 8.45, 19.26], [-8.26, 7.24, 20.78], [-6.19, -1.11, 22.26], [-12.46, 0.0, 6.7], [-14.54, -1.18, 8.26], [-12.46, -2.4, 9.72], [-14.54, -1.2, 13.04], [-12.46, -2.4, 14.55], [-14.54, -3.6, 16.07], [-12.56, -2.42, 19.58], [-16.57, 7.13, 22.2], [-14.35, -0.87, 22.76], [-14.54, 3.6, 6.7], [-2.08, 6.01, 8.26], [-14.53, 1.2, 9.72], [-2.08, 6.0, 13.04], [-14.54, 1.2, 14.55], [-2.08, 3.6, 16.07], [-14.65, 1.21, 19.53], [-2.14, 3.6, 21.3], [-2.1, 6.1, 22.63], [-14.54, -3.6, 6.7], [-4.16, 9.61, 8.26], [-2.07, 8.4, 9.72], [-4.15, 9.59, 13.04], [-2.08, 8.4, 14.55], [-4.15, 7.2, 16.07], [-2.01, 8.57, 19.79], [-4.15, 7.21, 20.74], [-4.49, 9.42, 22.58], [-2.88, 2.76, 43.67], [-15.35, 1.56, 43.51], [-2.35, 6.67, 41.4], [-4.44, 4.26, 41.52], [-2.88, 2.76, 39.12], [-15.34, 1.56, 39.12], [-2.36, 6.66, 36.85], [-4.44, 4.26, 36.85], [-2.88, 2.76, 34.57], [-15.34, 1.56, 34.57], [-2.36, 6.66, 32.3], [-4.44, 4.26, 32.3], [-2.87, 2.74, 30.04], [-15.35, 1.55, 30.06], [-2.34, 6.7, 27.74], [-4.37, 4.22, 27.77], [-2.69, 2.91, 25.59], [-15.2, 1.6, 25.66], [-10.15, 0.96, 43.67], [-8.08, 3.36, 43.51], [-9.62, 4.87, 41.4], [-11.71, 2.46, 41.52], [-10.15, 0.96, 39.12], [-8.07, 3.36, 39.12], [-9.63, 4.86, 36.85], [-11.71, 2.46, 36.85], [-10.15, 0.96, 34.57], [-8.07, 3.36, 34.57], [-9.63, 4.86, 32.3], [-11.71, 2.46, 32.3], [-10.14, 0.96, 30.07], [-8.03, 3.36, 30.06], [-9.67, 4.86, 27.85], [-11.7, 2.46, 27.8], [-10.15, 1.03, 25.68], [-8.14, 3.37, 25.71], [-6.0, 5.76, 43.67], [-3.92, 8.15, 43.51], [-5.47, 9.66, 41.4], [-7.56, 7.26, 41.52], [-6.0, 5.76, 39.12], [-3.92, 8.16, 39.12], [-5.48, 9.66, 36.85], [-7.55, 7.26, 36.85], [-6.0, 5.76, 34.57], [-3.92, 8.16, 34.57], [-5.48, 9.66, 32.3], [-7.55, 7.26, 32.3], [-5.96, 5.78, 30.08], [-3.92, 8.16, 30.06], [-5.4, 9.68, 27.66], [-7.59, 7.27, 27.83], [-6.07, 5.65, 25.88], [-4.04, 7.93, 25.56], [-13.27, 3.96, 43.67], [-11.19, 6.35, 43.51], [-12.74, 7.87, 41.4], [-14.83, 5.46, 41.52], [-13.27, 3.96, 39.12], [-11.19, 6.36, 39.12], [-12.75, 7.86, 36.85], [-14.82, 5.46, 36.85], [-13.27, 3.96, 34.57], [-11.19, 6.36, 34.57], [-12.75, 7.86, 32.3], [-14.82, 5.46, 32.3], [-13.3, 3.96, 30.07], [-11.23, 6.36, 30.07], [-12.87, 7.86, 27.72], [-14.86, 5.46, 27.73], [-13.27, 3.99, 25.79], [-11.2, 6.36, 25.67], [-9.11, 8.76, 43.67], [-4.96, 0.36, 43.51], [-6.51, 1.87, 41.4], [-8.6, -0.54, 41.52], [-9.11, 8.76, 39.12], [-4.96, 0.36, 39.12], [-6.52, 1.86, 36.85], [-8.59, -0.54, 36.85], [-9.11, 8.76, 34.57], [-4.96, 0.36, 34.57], [-6.52, 1.86, 32.3], [-8.59, -0.54, 32.3], [-9.14, 8.76, 30.08], [-4.95, 0.33, 30.05], [-6.45, 1.82, 27.72], [-8.62, -0.52, 27.75], [-9.19, 8.68, 25.78], [-4.92, 0.36, 25.5], [-16.39, 6.96, 43.67], [-12.23, -1.44, 43.51], [-13.78, 0.07, 41.4], [-1.33, 1.26, 41.52], [-16.38, 6.96, 39.12], [-12.23, -1.44, 39.12], [-13.79, 0.06, 36.85], [-1.32, 1.26, 36.85], [-16.38, 6.96, 34.57], [-12.23, -1.44, 34.57], [-13.79, 0.06, 32.3], [-1.32, 1.26, 32.3], [-16.4, 6.98, 29.96], [-12.21, -1.43, 30.09], [-13.74, 0.0, 27.77], [-1.33, 1.3, 27.67], [-16.51, 6.94, 25.07], [-12.16, -1.35, 25.55]], "largest_force_eV_per_A": 0.049}, "notes_on_the_results": {"warnings": ["The joined cell has rearranged, moving an atom of O in Cs₂O by 1.2 Å, and another search could end elsewhere."]}, "run_times": ["structure search with the learned potential PET-MAD and D3 (207 atoms): 160 s on 16 vCPUs (AMD EPYC).", "r²SCAN+rVV10 potentials and edges of a bulk crystal in our DFT code, 2 runs (2 to 3 atoms): 3 s each on 16 vCPUs (AMD EPYC).", "HSE06 band edges of a bulk crystal in our DFT code, 2 runs (2 to 3 atoms): 4 to 13 s each on 16 vCPUs (AMD EPYC, Intel Xeon).", "r²SCAN+rVV10 relaxation of a slab in our DFT code, 2 runs (108 to 207 atoms): 214 to 1,223 s each on 16 vCPUs (Intel Xeon).", "r²SCAN+rVV10 single point of a slab in our DFT code, 2 runs (108 to 207 atoms): 55 to 263 s each on 16 vCPUs (Intel Xeon).", "r²SCAN+rVV10 relaxation of a slab in our DFT code (99 atoms): 951 s on 16 vCPUs (Intel Xeon).", "r²SCAN+rVV10 single point of a slab in our DFT code (99 atoms): 468 s on 16 vCPUs (Intel Xeon)."]}